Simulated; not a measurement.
{"material": "R-3m KDyS₂(0001) on P2₁/m V₂O₅(001)", "family": "junctions of semiconductors and insulators", "design": {"substrate": "V2O5", "film": "KDyS2", "fit": 1}, "method": "One abrupt interface between two stoichiometric slabs in vacuum, at 0 K, with the film strained to the substrate. Indices are on the axes of each space group's standard setting. Each crystal was relaxed beforehand in r²SCAN+rVV10 in VASP. The learned potential PET-MAD ranked its faces and endings, and with D3 chose the arrangement, and but for magnetic metals and some other magnets set the film's thinning and inner displacements and each slab's far face, which DFT holds as they are. r²SCAN+rVV10 in our DFT code (PAW, 480 eV, dipole correction) relaxed up to 6 Å on each side of the interface, and the same atoms of each slab alone, for up to three pairs of endings. The values are those of the pair with the highest work of separation less the cost of its two cuts, which is the potential's less what the bare slabs gain in DFT. Band edges are those of the unstrained bulk crystals in HSE06, plus any spin–orbit shift from r²SCAN in VASP, lined up by the atoms' potentials in each slab's middle, and followed to the interface along any field there.", "check_against_measurements": {"summary": "The valence offsets were compared with published measurements on 103 pairs, whatever face was measured, and the conduction offsets on 40, many of them derived from measured gaps. They were 0.91 and 0.93 eV off (root mean square). Half of the valence offsets were within 0.38 eV, but 19 missed by over 1 eV, and the worst by 3.9 eV. Sorted afterwards, those with a face that is said to be made neutral by a partly filled plane, or with a warning of a field, did no better than predicting no change, and those with a gap of over 6 eV were about 1.2 eV off. The work and the dipole are unchecked. About a fifth of the library was added after this comparison: most of its magnets, ordered alloys and semimetals, every crystal of over 24 atoms, and those with Pr, Nd or a noble gas.", "properties": {"valence offset": {"bar": "missed, with a mean error in a change of 0.92 eV, against a bar of 0.35 and 1.76 for predicting no change", "least_change_taken_as_resolved": "0.95 eV"}, "conduction offset": {"bar": "missed, with a mean error in a change of 0.70 eV, against a bar of 0.35 and 1.42 for predicting no change", "least_change_taken_as_resolved": "0.95 eV"}}}, "known_limit": "Where our DFT code holds a lanthanide's 4f shell in the core, it uses pslibrary's PAW files with an added f projector. That projector was set by agreement with VASP, so a repeat in VASP isn't wholly independent.", "warnings": ["The 4f electrons of Dy are held in the core, as for a trivalent atom, by pslibrary's PAW files with an added f projector that was set by agreement with VASP.", "Nothing tests how far the two crystals would react in time, or whether this interface could be grown. Other faces, endings or oxygen contents can give very different values."], "caution": "Some of these results are doubtful; see the notes after them.", "substrate": {"formula": "V2O5", "space_group": "P2_1/m", "lattice_lengths_A": [6.248, 3.549, 6.996], "face": "(001)", "cells_in_the_ending": 1, "outer_planes_before_relaxing": "O, VO at 1.5 Å, O₂ at 2.2 Å, V at 2.8 Å", "on_the_relaxed_bare_face": "each element's outermost atom lies at a depth of 0.0 Å for O and 1.5 Å for V", "hse06_gap_eV": 2.83, "r2scan_rvv10_gap_without_spin_orbit_coupling_eV": 1.75, "spin_orbit_coupling_included": false, "bare_ionisation_energy_eV": 9.77, "bare_electron_affinity_eV": 6.94}, "film": {"formula": "KDyS2", "space_group": "R-3m", "lattice_lengths_A": [4.018, 4.018, 21.822], "face": "(0001)", "cells_in_the_ending": 2, "outer_planes_before_relaxing": "K, S₂ at 2.2 Å", "on_the_relaxed_bare_face": "each element's outermost atom lies at a depth of 0.0 Å for K, 1.8 Å for S and 3.2 Å for Dy", "note": "The lattice lengths are the unstrained crystal's, and the bare levels the strained film's.", "hse06_gap_eV": 3.16, "r2scan_rvv10_gap_without_spin_orbit_coupling_eV": 2.63, "spin_orbit_coupling_included": true, "bare_ionisation_energy_eV": 2.66, "bare_electron_affinity_eV": -0.5}, "fit": "6 cells of KDyS₂(0001) on 4 of V₂O₅(001), with [1-100] along [1-10], in 88.7 Å² and 240 atoms; the film is strained by +3.7% and +2.0% in the plane and −1.9% along its normal", "values": {"valence_offset_eV": 2.12, "conduction_offset_eV": 2.45, "work_of_separation_J_per_m2": 0.61, "shortest_distance_across_A": 2.58, "interface_dipole_eV": -4.99, "alignment": "staggered (type II), with the lower conduction edge in V₂O₅ and the higher valence edge in KDyS₂"}, "standard_errors": {"valence_offset_eV": 0.2, "conduction_offset_eV": 0.2, "interface_dipole_eV": 0.2}, "definitions": {"valence_offset_eV": "The film's valence edge less the substrate's.", "conduction_offset_eV": "The film's conduction edge less the substrate's.", "work_of_separation_J_per_m2": "The energy to part the interface into two relaxed slabs, with the film still strained.", "shortest_distance_across_A": "The shortest distance between an atom of the substrate and one of the film.", "interface_dipole_eV": "How far joining raises the film's levels against the substrate's, from where a common vacuum level puts them.", "standard_errors": "Rough allowances for tied endings, a field in a slab, charge in r²SCAN's bands or a semimetal's gap on the k-mesh. They aren't statistical, and leave out the method's own error."}, "search": ["the learned potential PET-MAD, with D3's dispersion, relaxed 32 placings, and has a work of separation of 0.88 J/m² for this one", "V₂O₅ ends, before relaxing and in one cell of its face, in O, VO at 1.5 Å, O₂ at 2.2 Å, V at 2.8 Å", "KDyS₂(0001) is made neutral by a partly filled outer plane, and ends, before relaxing and in 2 cells of its face, in K, S₂ at 2.2 Å", "the potential has no spin, and was given Y in place of Dy"], "other_endings": [], "bonding": "shortest distance across 2.58 Å (K–O, the film's atom first); contacts within 1.17 times their covalent radii and 0.7 Å of both atoms' shortest: K–O 6.8 per nm² at 2.58–3.02 Å", "structure": {"cell_A": [[3.549, 6.248, 0.0], [-10.647, 6.248, 0.0], [0.0, 0.0, 57.6]], "symbols": "O O V O O V O O V O O V O O O O V O O V O O V O O V O O O O V O O V O O V O O V O O O O V O O V O O V O O V O O O O V O O V O O V O O V O O O O V O O V O O V O O V O O O O V O O V O O V O O V O O O O V O O V O O V O O V O O O O V O O V O O V O O V O O O O V O O V O O V O O V O O O O V O O V O O V O O V O O O O V O O V O O V O O V O O K S S Dy Dy S S K K S S Dy Dy S S K K S S Dy Dy S S K K S S Dy Dy S S K K S S Dy Dy S S K K S S Dy Dy S S K K S S Dy Dy S S K K S S Dy Dy S S K K S S Dy Dy S S K", "substrate_atoms": 168, "positions_from_the_learned_potential_A": [[-4.43, 8.13, 7.1], [-7.99, 5.88, 8.48], [-4.43, 7.73, 8.61], [-6.21, 7.76, 9.22], [-4.44, 9.63, 9.35], [-7.99, 4.91, 9.9], [-6.21, 11.46, 10.37], [-4.44, 7.07, 10.85], [-6.21, 7.38, 11.29], [-6.21, 8.91, 11.82], [-4.44, 10.78, 11.99], [-6.21, 10.82, 12.6], [-6.21, 6.4, 12.72], [-4.44, 8.2, 14.09], [-6.21, 10.4, 14.1], [-7.99, 5.95, 15.48], [-4.44, 7.8, 15.62], [-6.21, 7.81, 16.22], [-4.44, 9.67, 16.37], [-7.99, 4.97, 16.9], [-6.21, 11.54, 17.38], [-4.44, 7.1, 17.82], [-6.21, 7.41, 18.29], [-6.21, 8.96, 18.82], [-4.44, 10.83, 18.98], [-6.21, 10.83, 19.58], [-6.21, 6.44, 19.72], [-4.44, 8.24, 21.09], [-6.21, 10.43, 21.1], [-7.99, 6.02, 22.49], [-4.44, 7.87, 22.6], [-6.21, 7.88, 23.23], [-4.43, 9.75, 23.37], [-7.99, 5.04, 23.89], [-6.21, 11.6, 24.38], [-4.44, 7.22, 24.86], [-6.21, 7.53, 25.26], [-6.22, 9.04, 25.84], [-4.44, 10.92, 25.98], [-6.21, 11.02, 26.57], [-6.21, 6.56, 26.76], [-6.25, 10.51, 28.07], [-0.88, 8.13, 7.1], [-4.44, 5.88, 8.48], [-0.89, 7.73, 8.61], [-2.66, 7.76, 9.22], [-4.44, 3.38, 9.35], [-4.44, 4.91, 9.9], [-6.21, 5.21, 10.37], [-0.89, 7.07, 10.85], [-2.67, 7.38, 11.29], [-2.66, 8.91, 11.82], [-4.44, 4.53, 11.99], [-6.21, 4.57, 12.6], [-2.66, 6.4, 12.72], [-0.89, 8.2, 14.09], [-6.21, 4.15, 14.1], [-4.44, 5.95, 15.48], [-0.89, 7.8, 15.62], [-2.66, 7.81, 16.22], [-4.44, 3.43, 16.37], [-4.44, 4.97, 16.9], [-6.21, 5.29, 17.38], [-0.89, 7.1, 17.82], [-2.66, 7.41, 18.29], [-2.66, 8.96, 18.82], [-4.44, 4.58, 18.98], [-6.21, 4.58, 19.58], [-2.66, 6.44, 19.72], [-0.89, 8.24, 21.09], [-6.21, 4.18, 21.1], [-4.43, 6.02, 22.5], [-0.89, 7.87, 22.6], [-2.66, 7.88, 23.23], [-4.44, 3.5, 23.36], [-4.44, 5.03, 23.9], [-6.22, 5.35, 24.37], [-0.89, 7.21, 24.88], [-2.66, 7.55, 25.24], [-2.66, 9.06, 25.81], [-4.44, 4.69, 25.95], [-6.23, 4.74, 26.55], [-2.69, 6.55, 26.73], [-6.19, 4.29, 28.06], [-7.98, 8.13, 7.1], [2.66, 5.88, 8.48], [-7.98, 7.73, 8.61], [-9.76, 7.76, 9.22], [-7.99, 9.63, 9.35], [2.66, 4.91, 9.9], [0.88, 5.21, 10.37], [-7.99, 7.07, 10.85], [-9.76, 7.38, 11.29], [0.89, 2.66, 11.82], [-7.99, 10.78, 11.99], [0.88, 4.57, 12.6], [-9.76, 6.4, 12.72], [-7.99, 8.2, 14.09], [0.89, 4.15, 14.1], [2.66, 5.95, 15.48], [-7.99, 7.8, 15.62], [-9.76, 7.81, 16.22], [-7.99, 9.67, 16.37], [2.66, 4.97, 16.9], [0.89, 5.29, 17.38], [-7.99, 7.1, 17.82], [-9.76, 7.41, 18.29], [0.89, 2.71, 18.82], [-7.99, 10.83, 18.98], [0.89, 4.58, 19.58], [-9.76, 6.44, 19.72], [-7.99, 8.24, 21.09], [0.89, 4.18, 21.1], [2.66, 6.02, 22.5], [-7.98, 7.87, 22.6], [0.89, 1.64, 23.23], [-7.98, 9.75, 23.37], [2.67, 5.03, 23.9], [0.89, 5.34, 24.39], [-7.98, 7.21, 24.86], [-9.76, 7.54, 25.25], [0.9, 2.8, 25.82], [-7.98, 10.94, 25.97], [0.9, 4.77, 26.56], [-9.73, 6.57, 26.76], [0.96, 4.23, 28.05], [-0.88, 1.88, 7.1], [-0.89, 5.88, 8.48], [-0.89, 1.48, 8.61], [0.89, 7.76, 9.22], [-0.89, 3.38, 9.35], [-0.89, 4.91, 9.9], [-2.66, 5.21, 10.37], [-0.89, 0.82, 10.85], [0.88, 7.38, 11.29], [-2.66, 2.66, 11.82], [-0.89, 4.53, 11.99], [-2.66, 4.57, 12.6], [0.89, 6.4, 12.72], [-0.89, 1.95, 14.09], [-2.66, 4.15, 14.1], [-0.89, 5.95, 15.48], [-0.89, 1.55, 15.62], [0.89, 7.81, 16.22], [-0.89, 3.43, 16.37], [-0.89, 4.97, 16.9], [-2.66, 5.29, 17.38], [-0.89, 0.85, 17.82], [0.89, 7.41, 18.29], [-2.66, 2.71, 18.82], [-0.89, 4.58, 18.98], [-2.66, 4.58, 19.58], [0.89, 6.44, 19.72], [-0.89, 1.99, 21.09], [-2.66, 4.18, 21.1], [-0.88, 6.02, 22.5], [-0.88, 1.62, 22.6], [-2.66, 1.63, 23.24], [-0.88, 3.5, 23.37], [-0.88, 5.03, 23.9], [-2.66, 5.33, 24.38], [-0.88, 0.97, 24.88], [0.89, 7.54, 25.25], [-2.66, 2.8, 25.82], [-0.88, 4.68, 25.99], [-2.67, 4.77, 26.51], [0.91, 6.55, 26.75], [-2.73, 4.3, 28.03], [-0.89, 3.51, 50.5], [0.24, 5.55, 48.65], [-3.29, 3.5, 48.7], [-2.13, 1.37, 47.27], [-2.11, 5.58, 47.2], [-0.95, 3.46, 45.79], [-0.93, 7.67, 45.79], [-3.31, 3.48, 43.68], [0.24, 5.57, 43.68], [-2.13, 5.56, 41.55], [-2.13, 1.4, 41.55], [-0.95, 7.65, 40.11], [-0.95, 3.48, 40.11], [-3.32, 3.48, 38.67], [0.23, 5.56, 38.67], [-2.13, 1.4, 36.54], [-2.13, 5.57, 36.54], [-0.96, 3.49, 34.56], [-0.98, 7.63, 34.54], [0.22, 5.55, 33.01], [-3.35, 3.47, 33.06], [-2.15, 1.38, 31.72], [-2.16, 5.53, 31.66], [-0.99, 3.22, 29.62], [-4.44, 5.59, 50.5], [-3.3, 7.63, 48.65], [-6.84, 5.59, 48.7], [-5.68, 3.46, 47.27], [-5.66, 7.67, 47.2], [-4.5, 5.54, 45.79], [-4.48, 9.75, 45.79], [-6.86, 5.57, 43.68], [-3.31, 7.65, 43.68], [-5.68, 7.65, 41.55], [-5.68, 3.48, 41.55], [-4.5, 9.73, 40.11], [-4.5, 5.56, 40.11], [-6.87, 5.56, 38.67], [-3.32, 7.65, 38.67], [-5.68, 3.48, 36.54], [-5.68, 7.65, 36.54], [-4.51, 5.59, 34.53], [-4.51, 9.72, 34.52], [-3.31, 7.67, 32.98], [-6.89, 5.56, 33.0], [-5.68, 3.5, 31.67], [-5.72, 7.66, 31.61], [-4.42, 5.78, 29.52], [-7.99, 7.67, 50.5], [-6.85, 9.71, 48.65], [0.26, 1.42, 48.7], [-9.23, 5.54, 47.27], [1.44, 3.5, 47.2], [-8.05, 7.63, 45.79], [2.62, 5.58, 45.79], [0.24, 1.4, 43.68], [-6.86, 9.73, 43.68], [1.42, 3.48, 41.55], [-9.23, 5.56, 41.55], [2.6, 5.56, 40.11], [-8.05, 7.65, 40.11], [0.23, 1.4, 38.67], [-6.87, 9.73, 38.67], [-9.23, 5.57, 36.54], [1.42, 3.48, 36.54], [-8.04, 7.65, 34.54], [2.58, 5.54, 34.55], [-6.86, 9.75, 33.0], [0.23, 1.36, 33.06], [-9.26, 5.6, 31.66], [1.39, 3.44, 31.67], [-7.76, 8.41, 29.16]], "relaxed_positions_A": [[-4.43, 8.13, 7.1], [-7.99, 5.88, 8.48], [-4.43, 7.73, 8.61], [-6.21, 7.76, 9.22], [-4.44, 9.63, 9.35], [-7.99, 4.91, 9.9], [-6.21, 11.46, 10.37], [-4.44, 7.07, 10.85], [-6.21, 7.38, 11.29], [-6.21, 8.91, 11.82], [-4.44, 10.78, 11.99], [-6.21, 10.82, 12.6], [-6.21, 6.4, 12.72], [-4.44, 8.2, 14.09], [-6.21, 10.4, 14.1], [-7.99, 5.95, 15.48], [-4.44, 7.8, 15.62], [-6.21, 7.81, 16.22], [-4.44, 9.67, 16.37], [-7.99, 4.97, 16.9], [-6.21, 11.54, 17.38], [-4.44, 7.1, 17.82], [-6.21, 7.41, 18.29], [-6.21, 8.96, 18.82], [-4.44, 10.83, 18.98], [-6.21, 10.83, 19.58], [-6.21, 6.44, 19.72], [-4.44, 8.24, 21.09], [-6.21, 10.43, 21.1], [-7.99, 6.01, 22.48], [-4.44, 7.88, 22.61], [-6.21, 7.87, 23.21], [-4.44, 9.75, 23.37], [-7.99, 5.04, 23.9], [-6.21, 11.6, 24.39], [-4.44, 7.18, 24.84], [-6.21, 7.49, 25.28], [-6.23, 9.02, 25.85], [-4.45, 10.9, 26.0], [-6.22, 10.94, 26.58], [-6.22, 6.52, 26.75], [-6.27, 10.47, 28.09], [-0.88, 8.13, 7.1], [-4.44, 5.88, 8.48], [-0.89, 7.73, 8.61], [-2.66, 7.76, 9.22], [-4.44, 3.38, 9.35], [-4.44, 4.91, 9.9], [-6.21, 5.21, 10.37], [-0.89, 7.07, 10.85], [-2.67, 7.38, 11.29], [-2.66, 8.91, 11.82], [-4.44, 4.53, 11.99], [-6.21, 4.57, 12.6], [-2.66, 6.4, 12.72], [-0.89, 8.2, 14.09], [-6.21, 4.15, 14.1], [-4.44, 5.95, 15.48], [-0.89, 7.8, 15.62], [-2.66, 7.81, 16.22], [-4.44, 3.43, 16.37], [-4.44, 4.97, 16.9], [-6.21, 5.29, 17.38], [-0.89, 7.1, 17.82], [-2.66, 7.41, 18.29], [-2.66, 8.96, 18.82], [-4.44, 4.58, 18.98], [-6.21, 4.58, 19.58], [-2.66, 6.44, 19.72], [-0.89, 8.24, 21.09], [-6.21, 4.18, 21.1], [-4.44, 6.01, 22.49], [-0.89, 7.88, 22.61], [-2.66, 7.87, 23.22], [-4.45, 3.5, 23.36], [-4.45, 5.04, 23.9], [-6.22, 5.35, 24.39], [-0.89, 7.17, 24.85], [-2.67, 7.49, 25.27], [-2.67, 9.02, 25.84], [-4.45, 4.66, 25.97], [-6.23, 4.66, 26.56], [-2.69, 6.51, 26.72], [-6.2, 4.28, 28.09], [-7.98, 8.13, 7.1], [2.66, 5.88, 8.48], [-7.98, 7.73, 8.61], [-9.76, 7.76, 9.22], [-7.99, 9.63, 9.35], [2.66, 4.91, 9.9], [0.88, 5.21, 10.37], [-7.99, 7.07, 10.85], [-9.76, 7.38, 11.29], [0.89, 2.66, 11.82], [-7.99, 10.78, 11.99], [0.88, 4.57, 12.6], [-9.76, 6.4, 12.72], [-7.99, 8.2, 14.09], [0.89, 4.15, 14.1], [2.66, 5.95, 15.48], [-7.99, 7.8, 15.62], [-9.76, 7.81, 16.22], [-7.99, 9.67, 16.37], [2.66, 4.97, 16.9], [0.89, 5.29, 17.38], [-7.99, 7.1, 17.82], [-9.76, 7.41, 18.29], [0.89, 2.71, 18.82], [-7.99, 10.83, 18.98], [0.89, 4.58, 19.58], [-9.76, 6.44, 19.72], [-7.99, 8.24, 21.09], [0.89, 4.18, 21.1], [2.66, 6.01, 22.49], [-7.99, 7.87, 22.61], [0.89, 1.62, 23.21], [-7.98, 9.74, 23.37], [2.66, 5.03, 23.9], [0.89, 5.34, 24.39], [-7.99, 7.17, 24.84], [-9.76, 7.49, 25.27], [0.9, 2.77, 25.82], [-7.98, 10.92, 25.97], [0.9, 4.69, 26.56], [-9.75, 6.53, 26.74], [0.96, 4.18, 28.06], [-0.88, 1.88, 7.1], [-0.89, 5.88, 8.48], [-0.89, 1.48, 8.61], [0.89, 7.76, 9.22], [-0.89, 3.38, 9.35], [-0.89, 4.91, 9.9], [-2.66, 5.21, 10.37], [-0.89, 0.82, 10.85], [0.88, 7.38, 11.29], [-2.66, 2.66, 11.82], [-0.89, 4.53, 11.99], [-2.66, 4.57, 12.6], [0.89, 6.4, 12.72], [-0.89, 1.95, 14.09], [-2.66, 4.15, 14.1], [-0.89, 5.95, 15.48], [-0.89, 1.55, 15.62], [0.89, 7.81, 16.22], [-0.89, 3.43, 16.37], [-0.89, 4.97, 16.9], [-2.66, 5.29, 17.38], [-0.89, 0.85, 17.82], [0.89, 7.41, 18.29], [-2.66, 2.71, 18.82], [-0.89, 4.58, 18.98], [-2.66, 4.58, 19.58], [0.89, 6.44, 19.72], [-0.89, 1.99, 21.09], [-2.66, 4.18, 21.1], [-0.89, 6.01, 22.49], [-0.89, 1.63, 22.61], [-2.67, 1.62, 23.22], [-0.89, 3.5, 23.37], [-0.89, 5.04, 23.9], [-2.67, 5.34, 24.39], [-0.89, 0.92, 24.85], [0.88, 7.49, 25.27], [-2.66, 2.77, 25.83], [-0.89, 4.66, 26.0], [-2.68, 4.68, 26.53], [0.89, 6.51, 26.73], [-2.74, 4.26, 28.07], [-0.87, 3.52, 50.54], [0.27, 5.56, 48.69], [-3.26, 3.51, 48.74], [-2.11, 1.38, 47.31], [-2.08, 5.59, 47.24], [-0.93, 3.47, 45.83], [-0.91, 7.67, 45.83], [-3.29, 3.49, 43.72], [0.26, 5.57, 43.72], [-2.1, 5.57, 41.59], [-2.1, 1.41, 41.59], [-0.92, 7.65, 40.15], [-0.92, 3.49, 40.15], [-3.29, 3.49, 38.72], [0.26, 5.57, 38.72], [-2.11, 1.41, 36.59], [-2.11, 5.57, 36.59], [-0.93, 3.49, 34.51], [-0.96, 7.64, 34.49], [0.24, 5.56, 33.01], [-3.33, 3.48, 33.06], [-2.14, 1.4, 31.74], [-2.14, 5.53, 31.65], [-0.97, 3.23, 29.63], [-4.42, 5.6, 50.54], [-3.28, 7.64, 48.69], [-6.81, 5.59, 48.74], [-5.66, 3.46, 47.31], [-5.63, 7.67, 47.24], [-4.48, 5.55, 45.83], [-4.45, 9.75, 45.83], [-6.84, 5.57, 43.72], [-3.29, 7.65, 43.72], [-5.65, 7.65, 41.59], [-5.65, 3.49, 41.59], [-4.47, 9.74, 40.15], [-4.47, 5.57, 40.15], [-6.84, 5.57, 38.72], [-3.29, 7.65, 38.72], [-5.66, 3.49, 36.59], [-5.66, 7.65, 36.59], [-4.49, 5.6, 34.48], [-4.48, 9.73, 34.47], [-3.3, 7.68, 32.98], [-6.87, 5.58, 33.0], [-5.66, 3.52, 31.67], [-5.71, 7.66, 31.6], [-4.43, 5.76, 29.5], [-7.97, 7.68, 50.54], [-6.83, 9.72, 48.69], [0.29, 1.43, 48.74], [-9.21, 5.55, 47.31], [1.47, 3.51, 47.24], [-8.03, 7.63, 45.83], [2.64, 5.59, 45.83], [0.26, 1.41, 43.72], [-6.84, 9.74, 43.72], [1.44, 3.49, 41.59], [-9.2, 5.57, 41.59], [2.63, 5.57, 40.15], [-8.02, 7.65, 40.15], [0.26, 1.4, 38.72], [-6.84, 9.73, 38.72], [-9.2, 5.57, 36.59], [1.44, 3.49, 36.59], [-8.01, 7.66, 34.5], [2.61, 5.55, 34.5], [-6.84, 9.76, 32.99], [0.25, 1.38, 33.06], [-9.24, 5.6, 31.66], [1.4, 3.45, 31.66], [-7.75, 8.36, 29.12]], "largest_force_eV_per_A": 0.02}, "notes_on_the_results": {"warnings": ["In the slab of KDyS₂, the elements' potentials have shifted from the bulk's by amounts that differ by 0.30 eV, and their mean places its edges.", "KDyS₂'s bare levels, and so the dipole, are those of its partly filled plane, and may be far from a real surface's. So may the line-up, where the crystals hardly bond.", "In r²SCAN's narrower gaps the two crystals' bands overlap, so charge that passes between them may make the offsets too small."]}, "run_times": ["structure search with the learned potential PET-MAD and D3 (240 atoms): 562 s on 16 vCPUs (AMD EPYC).", "r²SCAN+rVV10 potentials and edges of a bulk crystal in our DFT code, 2 runs (4 to 14 atoms): 6 to 7 s each on 16 vCPUs (AMD EPYC).", "HSE06 band edges of a bulk crystal in our DFT code (14 atoms): 11 s on 16 vCPUs (AMD EPYC).", "HSE06 band edges of a bulk crystal in our DFT code (4 atoms): 57 s on 16 vCPUs (AMD EPYC).", "r²SCAN+rVV10 relaxation of a slab in our DFT code, 3 runs (72 to 240 atoms): 64 to 640 s each on 16 vCPUs (AMD EPYC, Intel Xeon).", "r²SCAN+rVV10 single point of a slab in our DFT code, 3 runs (72 to 240 atoms): 64 to 404 s each on 16 vCPUs (AMD EPYC)."]}